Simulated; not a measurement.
{"series": "Ordered monolayers: R–SH → RS* + H*; bare monoclinic HfO₂(001); 3.79 molecules per nm²", "what_changes": "the tail", "about": "These values are gathered from the members' own records, and the series may have further members that aren't given here. A pair of members is compared in the methods that have both. The methods disagree on it if two put it in opposite orders, each by more than any stated margin, and it's otherwise too close to tell if one is within that margin. Signs are counted likewise. A percentage is null where the mean size is within the margin. Agreement between methods doesn't show that they're right.", "quantities": [{"quantity": "the energy of the equation, per molecule, in eV", "methods_and_checks": ["Plane-wave PAW DFT in VASP 6.6.1, at 0 K with no vibrations. rev-vdW-DF2 relaxed the structures, and r²SCAN+rVV10, optB88-vdW and BEEF-vdW are single points on those. These calculations missed our marks against measured monolayers, as their changes of work function are off by 69 to 87%, mostly too negative, and their energies are unchecked. A second, harder search of 55 random layers found a packing over 0.1 eV lower for 3 of them, by up to 0.3 eV (16%). It moved their changes of work function, which depend strongly on the packing, by about 0.14 eV (12%) on average, and by up to 1.6 eV."], "members": [{"member": "R = ethyl", "rev-vdW-DF2": -1.49, "r²SCAN+rVV10": -1.72, "optB88-vdW": -1.59, "BEEF-vdW": -0.98}, {"member": "R = butyl", "rev-vdW-DF2": -1.69, "r²SCAN+rVV10": -1.93, "optB88-vdW": -1.86, "BEEF-vdW": -1.12}, {"member": "R = 1H,1H,2H,2H-perfluorohexyl", "rev-vdW-DF2": -1.87, "r²SCAN+rVV10": -2.19, "optB88-vdW": -2.21, "BEEF-vdW": -1.44}, {"member": "R = pentafluorophenyl", "rev-vdW-DF2": -1.64, "r²SCAN+rVV10": -2.0, "optB88-vdW": -1.9, "BEEF-vdW": -1.16}, {"member": "R = phenyl", "rev-vdW-DF2": -1.6, "r²SCAN+rVV10": -1.85, "optB88-vdW": -1.78, "BEEF-vdW": -1.01}, {"member": "R = benzyl", "rev-vdW-DF2": -1.77, "r²SCAN+rVV10": -2.04, "optB88-vdW": -1.97, "BEEF-vdW": -1.12}, {"member": "R = octyl", "rev-vdW-DF2": -2.05, "r²SCAN+rVV10": -2.31, "optB88-vdW": -2.37, "BEEF-vdW": -1.38}, {"member": "R = 1H,1H,2H,2H-perfluorodecyl", "rev-vdW-DF2": -2.11, "r²SCAN+rVV10": -2.53, "optB88-vdW": -2.68, "BEEF-vdW": -1.8}, {"member": "R = 11-aminoundecyl", "rev-vdW-DF2": -2.42, "r²SCAN+rVV10": -2.69, "optB88-vdW": -2.87, "BEEF-vdW": -1.66}, {"member": "R = 11-hydroxyundecyl", "rev-vdW-DF2": -2.4, "r²SCAN+rVV10": -2.67, "optB88-vdW": -2.85, "BEEF-vdW": -1.67}, {"member": "R = undec-10-enyl", "rev-vdW-DF2": -2.27, "r²SCAN+rVV10": -2.53, "optB88-vdW": -2.67, "BEEF-vdW": -1.56}, {"member": "R = undecyl", "rev-vdW-DF2": -2.31, "r²SCAN+rVV10": -2.58, "optB88-vdW": -2.74, "BEEF-vdW": -1.59}, {"member": "R = 12,12,12-trifluorododecyl", "rev-vdW-DF2": -2.4, "r²SCAN+rVV10": -2.69, "optB88-vdW": -2.89, "BEEF-vdW": -1.67}, {"member": "R = biphenyl-4-yl", "rev-vdW-DF2": -1.97, "r²SCAN+rVV10": -2.25, "optB88-vdW": -2.29, "BEEF-vdW": -1.23}, {"member": "R = dodecyl", "rev-vdW-DF2": -2.41, "r²SCAN+rVV10": -2.66, "optB88-vdW": -2.86, "BEEF-vdW": -1.67}, {"member": "R = octadecyl", "rev-vdW-DF2": -2.94, "r²SCAN+rVV10": -3.2, "optB88-vdW": -3.61, "BEEF-vdW": -2.08}], "agreement": {"margin": 0.1, "all methods": {"on_each_member's_sign": {"agree": 16, "disagree": 0}, "on_each_pair's_order": {"agree": 90, "disagree": 6, "too_close_to_tell": 24}}, "r²SCAN+rVV10 against rev-vdW-DF2": {"on_each_member's_sign": {"agree": 16, "disagree": 0}, "on_each_pair's_order": {"agree": 99, "disagree": 0, "too_close_to_tell": 21}, "mean_difference": -0.281, "mean_absolute_difference_as_percent_of_the_mean_size": 13.5, "mean_absolute_difference_in_changes_between_members_as_percent_of_their_mean_size": 10.5}, "optB88-vdW against rev-vdW-DF2": {"on_each_member's_sign": {"agree": 16, "disagree": 0}, "on_each_pair's_order": {"agree": 99, "disagree": 0, "too_close_to_tell": 21}, "mean_difference": -0.363, "mean_absolute_difference_as_percent_of_the_mean_size": 17.4, "mean_absolute_difference_in_changes_between_members_as_percent_of_their_mean_size": 39.7}, "BEEF-vdW against rev-vdW-DF2": {"on_each_member's_sign": {"agree": 16, "disagree": 0}, "on_each_pair's_order": {"agree": 90, "disagree": 6, "too_close_to_tell": 24}, "mean_difference": 0.637, "mean_absolute_difference_as_percent_of_the_mean_size": 30.6, "mean_absolute_difference_in_changes_between_members_as_percent_of_their_mean_size": 35.6}}}, {"quantity": "the change of work function, in eV", "methods_and_checks": ["Plane-wave PAW DFT in VASP 6.6.1, at 0 K with no vibrations. rev-vdW-DF2 relaxed the structures, and r²SCAN+rVV10, optB88-vdW and BEEF-vdW are single points on those. These calculations missed our marks against measured monolayers, as their changes of work function are off by 69 to 87%, mostly too negative, and their energies are unchecked. A second, harder search of 55 random layers found a packing over 0.1 eV lower for 3 of them, by up to 0.3 eV (16%). It moved their changes of work function, which depend strongly on the packing, by about 0.14 eV (12%) on average, and by up to 1.6 eV."], "members": [{"member": "R = ethyl", "rev-vdW-DF2": -1.55, "r²SCAN+rVV10": -1.54, "optB88-vdW": -1.55, "BEEF-vdW": -1.47}, {"member": "R = butyl", "rev-vdW-DF2": -1.59, "r²SCAN+rVV10": -1.56, "optB88-vdW": -1.58, "BEEF-vdW": -1.52}, {"member": "R = 1H,1H,2H,2H-perfluorohexyl", "rev-vdW-DF2": 0.0, "r²SCAN+rVV10": 0.04, "optB88-vdW": 0.02, "BEEF-vdW": 0.09}, {"member": "R = pentafluorophenyl", "rev-vdW-DF2": 0.2, "r²SCAN+rVV10": 0.2, "optB88-vdW": 0.22, "BEEF-vdW": 0.31}, {"member": "R = phenyl", "rev-vdW-DF2": -1.63, "r²SCAN+rVV10": -1.62, "optB88-vdW": -1.62, "BEEF-vdW": -1.54}, {"member": "R = benzyl", "rev-vdW-DF2": -1.57, "r²SCAN+rVV10": -1.55, "optB88-vdW": -1.56, "BEEF-vdW": -1.5}, {"member": "R = octyl", "rev-vdW-DF2": -1.55, "r²SCAN+rVV10": -1.53, "optB88-vdW": -1.54, "BEEF-vdW": -1.48}, {"member": "R = 1H,1H,2H,2H-perfluorodecyl", "rev-vdW-DF2": 0.04, "r²SCAN+rVV10": 0.08, "optB88-vdW": 0.05, "BEEF-vdW": 0.12}, {"member": "R = 11-aminoundecyl", "rev-vdW-DF2": -1.47, "r²SCAN+rVV10": -1.46, "optB88-vdW": -1.46, "BEEF-vdW": -1.41}, {"member": "R = 11-hydroxyundecyl", "rev-vdW-DF2": -1.31, "r²SCAN+rVV10": -1.3, "optB88-vdW": -1.3, "BEEF-vdW": -1.23}, {"member": "R = undec-10-enyl", "rev-vdW-DF2": -1.24, "r²SCAN+rVV10": -1.2, "optB88-vdW": -1.24, "BEEF-vdW": -1.18}, {"member": "R = undecyl", "rev-vdW-DF2": -1.6, "r²SCAN+rVV10": -1.58, "optB88-vdW": -1.6, "BEEF-vdW": -1.54}, {"member": "R = 12,12,12-trifluorododecyl", "rev-vdW-DF2": 0.29, "r²SCAN+rVV10": 0.33, "optB88-vdW": 0.31, "BEEF-vdW": 0.37}, {"member": "R = biphenyl-4-yl", "rev-vdW-DF2": -1.6, "r²SCAN+rVV10": -1.6, "optB88-vdW": -1.6, "BEEF-vdW": -1.52}, {"member": "R = dodecyl", "rev-vdW-DF2": -1.55, "r²SCAN+rVV10": -1.53, "optB88-vdW": -1.54, "BEEF-vdW": -1.48}, {"member": "R = octadecyl", "rev-vdW-DF2": -1.53, "r²SCAN+rVV10": -1.51, "optB88-vdW": -1.52, "BEEF-vdW": -1.46}], "agreement": {"margin": 0.3, "all methods": {"on_each_member's_sign": {"agree": 12, "disagree": 0, "too_close_to_tell": 4}, "on_each_pair's_order": {"agree": 54, "disagree": 0, "too_close_to_tell": 66}}, "r²SCAN+rVV10 against rev-vdW-DF2": {"on_each_member's_sign": {"agree": 12, "disagree": 0, "too_close_to_tell": 4}, "on_each_pair's_order": {"agree": 57, "disagree": 0, "too_close_to_tell": 63}, "mean_difference": 0.0206, "mean_absolute_difference_as_percent_of_the_mean_size": 1.8, "mean_absolute_difference_in_changes_between_members_as_percent_of_their_mean_size": 2.2}, "optB88-vdW against rev-vdW-DF2": {"on_each_member's_sign": {"agree": 12, "disagree": 0, "too_close_to_tell": 4}, "on_each_pair's_order": {"agree": 55, "disagree": 0, "too_close_to_tell": 65}, "mean_difference": 0.00937, "mean_absolute_difference_as_percent_of_the_mean_size": 0.8, "mean_absolute_difference_in_changes_between_members_as_percent_of_their_mean_size": 1.0}, "BEEF-vdW against rev-vdW-DF2": {"on_each_member's_sign": {"agree": 12, "disagree": 0, "too_close_to_tell": 4}, "on_each_pair's_order": {"agree": 54, "disagree": 0, "too_close_to_tell": 66}, "mean_difference": 0.0763, "mean_absolute_difference_as_percent_of_the_mean_size": 6.5, "mean_absolute_difference_in_changes_between_members_as_percent_of_their_mean_size": 1.9}}}]}